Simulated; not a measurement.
{"formula": "Sr3La", "space_group": "P6_3/mmc", "property": "orbital make-up of the electronic states", "method": {"name": "r²SCAN, with Löwdin's projections of the states", "program": "our DFT code", "known_error": "In our tests on 61 crystals, our DFT code and VASP agreed within 0.05 eV on a centre and 1 point on a share nine times in ten, but another choice of orbitals often changes a share by 10 to 60% of itself, and typically moves a centre by 0.1 eV, or by 0.3 for an early metal's d and 0.7 for a metal's p."}, "notes": ["Our DFT code projects the states on free atoms' orbitals, made orthogonal by Löwdin's method, and our own script averages over energy, so counts and shares are approximate.", "A shell's centre is the mean energy of the middle 80% of its filled states, over all its element's atoms, and its marks are the means around their 10% and 90% points. Its count includes its share of the bonds, so a formally empty shell has one too.", "Energies are from the Fermi level, and states are counted down to −12 eV, or −17 for La 5d. A shell may have gaps between its marks, so its centre is a mean and needn't be a level. Weight in a distant band can pull a mark far out, and the centre too.", "Densities of states are of both spins, and are converged to about 5%, except beside narrow peaks and in dips. Those at the Fermi level are averaged over about 0.1 eV, so beside a steep edge they take in its tail.", "The rest of the states lies in shells that aren't named, such as most elements' outer s, or in no orbital, as between the atoms. Most metals' empty p shells aren't projected on, so their neighbours' counts and shares take in part of that weight.", "The empty d shell of Sr is projected on for the shares, and not for the counts.", "The d shells of Sr and La are wide enough to take in part of the neighbours' states, so their weight in the filled states and at the Fermi level can be too high.", "The f shell of La is empty in the free atom, so its count is mixed in from other states, and its weight in the filled states and at the Fermi level depends much on the projection.", "The remaining notes are on the crystal's structure and ground state.", "r²SCAN can give a metal moments that are too large, or that the real one lacks, and can choose the wrong order."], "values": {"filled_shells": {"La 5d": {"electrons_per_atom": 2.7, "centre_eV": -0.61, "lower_mark_eV": -1.4, "upper_mark_eV": -0.1}, "La 4f": {"electrons_per_atom": 0.1, "centre_eV": -0.59, "lower_mark_eV": -1.4, "upper_mark_eV": -0.1}}, "states_at_the_fermi_level_per_eV_per_atom": 1.41, "mean_states_per_eV_per_atom_in_ranges_from_the_fermi_level": {"−1.5 to 0 eV": 1.07, "−0.3 to 0 eV": 1.16, "0 to 0.3 eV": 1.24, "0 to 1.5 eV": 3.51}, "shares_at_the_fermi_level_percent": {"La 5d": 44, "Sr 4d": 44, "La 4f": 1, "the rest": 11}, "states_at_the_fermi_level_per_eV_per_atom_of_its_element": {"Sr 4d": 0.82, "La 5d": 2.49, "La 4f": 0.051}}, "structure": {"cell": {"a": 8.354, "c": 6.737}, "sites": [["Sr", "6h", 0.8299, 0.6598, 0.25], ["La", "2c", "1/3", "2/3", 0.25]], "relaxed_in": "r²SCAN", "starting_structure": "a guess, made by putting other elements into a known structure and scaling its cell"}, "ground_state": {"method": "r²SCAN", "program": "our DFT code", "energy_above_hull_meV_per_atom": 103, "magnetic_order": "ferromagnetic"}, "notes_on_the_results": {"notes": ["Within 1.5 eV of the Fermi level the density of states, per eV and atom and averaged over about 0.1 eV, is highest (10.65) at +1.30 eV. It stays above half of that from +1.12 to +1.48 eV. Within 1.5 eV of the Fermi level it is lowest (0.68) at the lower end of that range."]}, "run_times": {"this_property": ["Our DFT code, r²SCAN single point with density of states, 2 runs (8 atoms, 150 k-points, 810-point k-mesh for the density of states, spin-polarised): 74 to 82 s each on 16 vCPUs (Intel Xeon).", "Of these, the runs added for the analysis of the shells (methods run: r²SCAN) used 20 vCPU-minutes.", "Of these, the runs added for the analysis of the Fermi level (methods run: r²SCAN) used 22 vCPU-minutes.", "A calculation may also rest on runs that weren't added for it."]}}